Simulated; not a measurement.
{"series": "Selective deposition: Ru(tmm)(CO)₃ [tricarbonyl(trimethylenemethane)ruthenium] on a layer of SiMe₂(nBu)(NMe₂) [butyl(dimethylamino)dimethylsilane] on each surface", "what_changes": "the surface", "about": "These values are gathered from the members' own records, and the series may have further members that aren't given here. A pair of members is compared in the methods that have both. The methods disagree on it if two put it in opposite orders, each by more than any stated margin, and it's otherwise too close to tell if one is within that margin. Signs are counted likewise. A percentage is null where the mean size is within the margin. Agreement between methods doesn't show that they're right.", "quantities": [{"quantity": "the whole precursor's adsorption energy on the full layer, in eV", "methods_and_checks": ["Plane-wave PAW DFT on slabs in the DFT code. Learned potentials proposed the structures, r²SCAN+rVV10 converged them, and any other method is a single point on those. Energies have no zero-point terms. Each member has the fastest of its searched reactions, by transition-state theory at 250 °C and 10 Pa, so the sort can change along the series. A product can fall back until its by-product leaves, or until a further step uses it up, which is assumed to take a second. An H atom that splits off an arriving molecule on a metal is assumed not to return. The layer is one packing in a small periodic cell, on an ideal slab, and a missing molecule repeats in every cell. A real layer has a range of gaps, and boundaries and dirt, and can spread aside to make room. A co-reactant can also change it, as by hydrolysing a silane's remaining ligands. So these numbers don't say whether a real film grows. No barrier in a layer has been checked against a measurement. Forty cases on layers were searched again, from another seed and with twice the effort. In r²SCAN+rVV10, 76 bound states moved by 0.06 eV on average (5% of the binding), and three were lower by 0.2 to 0.9 eV. 126 reactions' tops moved by 0.15 eV (13% of their mean distance from the gas's level): 12 were lower by 0.2 to 1.3 eV, and 14 higher by 0.2 to 1.0. So the fastest rate at 250 °C moved over a hundredfold on 17 of 75 faces. Both searches share their potentials and their rules for sites, and can miss the same path. These are calculated steps on ideal slabs, and no forecast of whether or where a film grows, even where the methods agree. A rule that we built on such steps called 22 of 50 published cases of selective deposition rightly (44%), where always saying “no selectivity” gets 25."], "members": [{"member": "amorphous SiO₂ with 4.1 OH per nm²", "r²SCAN+rVV10": -0.42, "rev-vdW-DF2": -0.39, "optB88-vdW": -0.59, "HSE06-D3(BJ)": -0.45, "ωB97M-V": -0.47}, {"member": "bare Ru(0001)", "note": "It binds more strongly beyond a barrier to its entry.", "r²SCAN+rVV10": -0.67, "rev-vdW-DF2": -0.57, "optB88-vdW": -0.84}, {"member": "methylated amorphous SiO₂ (a model of SiOCH), with 2.8 Si–CH₃ and 1.4 OH per nm²", "r²SCAN+rVV10": -0.64, "rev-vdW-DF2": -0.53, "optB88-vdW": -0.83, "HSE06-D3(BJ)": -0.67, "ωB97M-V": -0.7}]}, {"quantity": "the energy of the fastest reaction's top on the full layer, from the reactants, in eV", "methods_and_checks": ["Plane-wave PAW DFT on slabs in the DFT code. Learned potentials proposed the structures, r²SCAN+rVV10 converged them, and any other method is a single point on those. Energies have no zero-point terms. Each member has the fastest of its searched reactions, by transition-state theory at 250 °C and 10 Pa, so the sort can change along the series. A product can fall back until its by-product leaves, or until a further step uses it up, which is assumed to take a second. An H atom that splits off an arriving molecule on a metal is assumed not to return. The layer is one packing in a small periodic cell, on an ideal slab, and a missing molecule repeats in every cell. A real layer has a range of gaps, and boundaries and dirt, and can spread aside to make room. A co-reactant can also change it, as by hydrolysing a silane's remaining ligands. So these numbers don't say whether a real film grows. No barrier in a layer has been checked against a measurement. Forty cases on layers were searched again, from another seed and with twice the effort. In r²SCAN+rVV10, 76 bound states moved by 0.06 eV on average (5% of the binding), and three were lower by 0.2 to 0.9 eV. 126 reactions' tops moved by 0.15 eV (13% of their mean distance from the gas's level): 12 were lower by 0.2 to 1.3 eV, and 14 higher by 0.2 to 1.0. So the fastest rate at 250 °C moved over a hundredfold on 17 of 75 faces. Both searches share their potentials and their rules for sites, and can miss the same path. These are calculated steps on ideal slabs, and no forecast of whether or where a film grows, even where the methods agree. A rule that we built on such steps called 22 of 50 published cases of selective deposition rightly (44%), where always saying “no selectivity” gets 25."], "members": [{"member": "amorphous SiO₂ with 4.1 OH per nm²", "note": "O–H* + Ru(tmm)(CO)₃ → O–Ru(CO)₃(tmm·H)*. Its top is a constrained structure, and no saddle.", "r²SCAN+rVV10": 1.11, "rev-vdW-DF2": 1.12, "optB88-vdW": 0.81, "HSE06-D3(BJ)": 1.12, "ωB97M-V": 1.17}, {"member": "bare Ru(0001)", "note": "Ru(tmm)(CO)₃ → Ru(tmm)(CO)₂* + CO*. Its top is a constrained structure, and no saddle. Somewhere on its path inhibitors have moved across the face, with no barrier calculated for that.", "r²SCAN+rVV10": -0.08, "rev-vdW-DF2": 0.08, "optB88-vdW": -0.37}, {"member": "methylated amorphous SiO₂ (a model of SiOCH), with 2.8 Si–CH₃ and 1.4 OH per nm²", "note": "Ru(tmm)(CO)₃ → Ru(tmm)(CO)₂* + CO. Its top is a constrained structure, and no saddle.", "r²SCAN+rVV10": 1.39, "rev-vdW-DF2": 1.43, "optB88-vdW": 1.05, "HSE06-D3(BJ)": 1.32, "ωB97M-V": 1.07}]}, {"quantity": "the whole precursor's adsorption energy on the layer with one molecule missing, in eV", "methods_and_checks": ["Plane-wave PAW DFT on slabs in the DFT code. Learned potentials proposed the structures, r²SCAN+rVV10 converged them, and any other method is a single point on those. Energies have no zero-point terms. Each member has the fastest of its searched reactions, by transition-state theory at 250 °C and 10 Pa, so the sort can change along the series. A product can fall back until its by-product leaves, or until a further step uses it up, which is assumed to take a second. An H atom that splits off an arriving molecule on a metal is assumed not to return. The layer is one packing in a small periodic cell, on an ideal slab, and a missing molecule repeats in every cell. A real layer has a range of gaps, and boundaries and dirt, and can spread aside to make room. A co-reactant can also change it, as by hydrolysing a silane's remaining ligands. So these numbers don't say whether a real film grows. No barrier in a layer has been checked against a measurement. Forty cases on layers were searched again, from another seed and with twice the effort. In r²SCAN+rVV10, 76 bound states moved by 0.06 eV on average (5% of the binding), and three were lower by 0.2 to 0.9 eV. 126 reactions' tops moved by 0.15 eV (13% of their mean distance from the gas's level): 12 were lower by 0.2 to 1.3 eV, and 14 higher by 0.2 to 1.0. So the fastest rate at 250 °C moved over a hundredfold on 17 of 75 faces. Both searches share their potentials and their rules for sites, and can miss the same path. These are calculated steps on ideal slabs, and no forecast of whether or where a film grows, even where the methods agree. A rule that we built on such steps called 22 of 50 published cases of selective deposition rightly (44%), where always saying “no selectivity” gets 25."], "members": [{"member": "amorphous SiO₂ with 4.1 OH per nm²", "r²SCAN+rVV10": -0.68, "rev-vdW-DF2": -0.57, "optB88-vdW": -0.88, "HSE06-D3(BJ)": -0.73, "ωB97M-V": -0.74}, {"member": "bare Ru(0001)", "r²SCAN+rVV10": -3.97, "rev-vdW-DF2": -3.32, "optB88-vdW": -3.26}]}, {"quantity": "the energy of the fastest reaction's top on the layer with one molecule missing, from the reactants, in eV", "methods_and_checks": ["Plane-wave PAW DFT on slabs in the DFT code. Learned potentials proposed the structures, r²SCAN+rVV10 converged them, and any other method is a single point on those. Energies have no zero-point terms. Each member has the fastest of its searched reactions, by transition-state theory at 250 °C and 10 Pa, so the sort can change along the series. A product can fall back until its by-product leaves, or until a further step uses it up, which is assumed to take a second. An H atom that splits off an arriving molecule on a metal is assumed not to return. The layer is one packing in a small periodic cell, on an ideal slab, and a missing molecule repeats in every cell. A real layer has a range of gaps, and boundaries and dirt, and can spread aside to make room. A co-reactant can also change it, as by hydrolysing a silane's remaining ligands. So these numbers don't say whether a real film grows. No barrier in a layer has been checked against a measurement. Forty cases on layers were searched again, from another seed and with twice the effort. In r²SCAN+rVV10, 76 bound states moved by 0.06 eV on average (5% of the binding), and three were lower by 0.2 to 0.9 eV. 126 reactions' tops moved by 0.15 eV (13% of their mean distance from the gas's level): 12 were lower by 0.2 to 1.3 eV, and 14 higher by 0.2 to 1.0. So the fastest rate at 250 °C moved over a hundredfold on 17 of 75 faces. Both searches share their potentials and their rules for sites, and can miss the same path. These are calculated steps on ideal slabs, and no forecast of whether or where a film grows, even where the methods agree. A rule that we built on such steps called 22 of 50 published cases of selective deposition rightly (44%), where always saying “no selectivity” gets 25."], "members": [{"member": "amorphous SiO₂ with 4.1 OH per nm²", "note": "O–H* + Ru(tmm)(CO)₃ → O–Ru(CO)₃(tmm·H)*. Its top is a constrained structure, and no saddle.", "r²SCAN+rVV10": 0.65, "rev-vdW-DF2": 0.71, "optB88-vdW": 0.37, "HSE06-D3(BJ)": 0.71, "ωB97M-V": 0.74}, {"member": "bare Ru(0001)", "note": "Ru(tmm)(CO)₃ → Ru(tmm)(CO)₂* + CO*.", "r²SCAN+rVV10": -3.8, "rev-vdW-DF2": -3.18, "optB88-vdW": -3.11}]}]}